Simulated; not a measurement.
{"formula": "RbPtAtO6", "space_group": "P312", "property": "orbital make-up of the electronic states", "method": {"name": "r²SCAN, with Löwdin's projections of the states", "program": "our DFT code", "known_error": "In our tests on 61 crystals, our DFT code and VASP agreed within 0.05 eV on a centre and 1 point on a share nine times in ten, but another choice of orbitals often changes a share by 10 to 60% of itself, and typically moves a centre by 0.1 eV, or by 0.3 for an early metal's d and 0.7 for a metal's p."}, "notes": ["Our DFT code projects the states on free atoms' orbitals, made orthogonal by Löwdin's method, and our own script averages over energy, so counts and shares are approximate.", "A shell's centre is the mean energy of the middle 80% of its filled states, over all its element's atoms, and its marks are the means around their 10% and 90% points. Its count includes its share of the bonds, so a formally empty shell has one too.", "What a shell has below the lowest energy that is counted, as in the 2s bands of N, O and F, is left out, so its count can be short.", "Energies are from the valence-band top, and states are counted down to −12 eV, or −17 for Rb 4p. A shell may have gaps between its marks, so its centre is a mean and needn't be a level. Weight in a distant band can pull a mark far out, and the centre too.", "The shares of the highest filled and the lowest empty state are means over any states that are degenerate with them. Those within 0.3 eV can differ, since a flatter band nearby can outweigh that state.", "The rest of the states lies in shells that aren't named, such as most elements' outer s, or in no orbital, as between the atoms. Most metals' empty p shells aren't projected on, so their neighbours' counts and shares take in part of that weight.", "These states are calculated without spin–orbit coupling, which would split At 6p, Pt 5d and Rb 4p.", "The remaining notes are on the crystal's structure and ground state.", "Nearly all the compounds of At from which the hull is built are copies of like elements' compounds, so a missing competing phase is likelier than usual.", "Spin–orbit coupling, left out unless a result names it, is strong in At. In our r²SCAN tests it raised four astatides' formation energies by 0.2 eV per At atom, lowered KAtF₄'s by as much, and narrowed the astatides' gaps by up to 0.9 eV.", "In our tests on compounds of Rh, Ir, Pd, Pt or Au with oxygen or a halogen, the gap in r²SCAN was typically 30 to 50% narrower than HSE06's, which may itself be too wide."], "structure": {"cell": {"a": 5.342, "c": 6.393}, "sites": [["Rb", "1a", 0, 0, 0], ["Pt", "1d", "1/3", "2/3", 0.5], ["At", "1f", "2/3", "1/3", 0.5], ["O", "6l", 0.0094, 0.372, 0.6719]], "relaxed_in": "r²SCAN", "starting_structure": "a guess, made by putting other elements into another crystal's structure, with its cell estimated from like compounds, by learned potentials and a fit to DFT's volumes"}, "values": {"filled_shells": {"Rb 4p": {"electrons_per_atom": 6.0, "centre_eV": -8.61, "lower_mark_eV": -8.7, "upper_mark_eV": -8.3}, "Pt 5d": {"electrons_per_atom": 7.4, "centre_eV": -3.93, "lower_mark_eV": -6.7, "upper_mark_eV": -0.2}, "At 6p": {"electrons_per_atom": 1.7, "centre_eV": -5.84, "lower_mark_eV": -7.0, "upper_mark_eV": -2.7}, "O 2p": {"electrons_per_atom": 4.8, "centre_eV": -2.82, "lower_mark_eV": -6.1, "upper_mark_eV": -0.7}}, "shares_within_0.3_eV_of_the_valence_band_top_percent": {"O 2p": 62, "Pt 5d": 34, "At 6p": 1, "the rest": 2}, "shares_within_0.3_eV_of_the_conduction_band_bottom_percent": {"O 2p": 68, "Pt 5d": 14, "the rest": 17}, "shares_of_the_highest_filled_state_percent": {"O 2p": 62, "Pt 5d": 35, "At 6p": 1, "the rest": 2}, "shares_of_the_lowest_empty_state_percent": {"O 2p": 61, "Pt 5d": 15, "the rest": 23}}, "ground_state": {"method": "r²SCAN", "program": "our DFT code", "energy_above_hull_meV_per_atom": 82, "magnetic_order": "none"}, "notes_on_the_results": {"notes": ["The highest energy at which Rb 4p holds most of the states is −8.50 eV, and the next band begins 1.35 eV above that."]}, "run_times": {"this_property": ["Our DFT code, r²SCAN single point with density of states (9 atoms, 144 k-points, 1,296-point k-mesh for the density of states): 27 s on 16 vCPUs (Intel Xeon)."]}}